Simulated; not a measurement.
{"material": "P-3m1 Ge₂As₂Te₅(0001) on P6₃/m Ca₅P₃O₁₂F(11-20)", "family": "junctions of semiconductors and insulators", "design": {"substrate": "Ca5P3O12F", "film": "Ge2As2Te5", "fit": 1}, "method": "One abrupt interface between two stoichiometric slabs in vacuum, at 0 K, with the film strained to the substrate. Indices are on the axes of each space group's standard setting. Each crystal was relaxed beforehand in r²SCAN+rVV10 in VASP. The learned potential PET-MAD ranked its faces and endings, and with D3 chose the arrangement, and but for magnetic metals and some other magnets set the film's thinning and inner displacements and each slab's far face, which DFT holds as they are. r²SCAN+rVV10 in our DFT code (PAW, 480 eV, dipole correction) relaxed up to 6 Å on each side of the interface, and the same atoms of each slab alone, for up to three pairs of endings. The values are those of the pair with the highest work of separation less the cost of its two cuts, which is the potential's less what the bare slabs gain in DFT. Band edges are those of the unstrained bulk crystals in HSE06, plus any spin–orbit shift from r²SCAN in VASP, lined up by the atoms' potentials in each slab's middle, and followed to the interface along any field there.", "check_against_measurements": {"summary": "The valence offsets were compared with published measurements on 103 pairs, whatever face was measured, and the conduction offsets on 40, many of them derived from measured gaps. They were 0.91 and 0.93 eV off (root mean square). Half of the valence offsets were within 0.38 eV, but 19 missed by over 1 eV, and the worst by 3.9 eV. Sorted afterwards, those with a face that is said to be made neutral by a partly filled plane, or with a warning of a field, did no better than predicting no change, and those with a gap of over 6 eV were about 1.2 eV off. The work and the dipole are unchecked. About a fifth of the library was added after this comparison: most of its magnets, ordered alloys and semimetals, every crystal of over 24 atoms, and those with Pr, Nd or a noble gas.", "properties": {"valence offset": {"bar": "missed, with a mean error in a change of 0.92 eV, against a bar of 0.35 and 1.76 for predicting no change", "least_change_taken_as_resolved": "0.95 eV"}, "conduction offset": {"bar": "missed, with a mean error in a change of 0.70 eV, against a bar of 0.35 and 1.42 for predicting no change", "least_change_taken_as_resolved": "0.95 eV"}}}, "warnings": ["Spin–orbit coupling may close or invert Ge₂As₂Te₅'s gap, which these edges don't allow for, so they may be out by a few tenths of an eV.", "Only those faces of Ca₅P₃O₁₂F that have small cells were tried, so it may have one of lower energy.", "Nothing tests how far the two crystals would react in time, or whether this interface could be grown. Other faces, endings or oxygen contents can give very different values."], "caution": "Some of these results are doubtful; see the notes after them.", "substrate": {"formula": "Ca5P3O12F", "space_group": "P6_3/m", "lattice_lengths_A": [9.32, 9.32, 6.859], "face": "(11-20)", "cells_in_the_ending": 1, "outer_planes_before_relaxing": "Ca₂OF, O₄ at 1.1 Å, Ca₂PO at 1.4 Å, PO₂ at 1.9 Å (the cut goes through a plane of Ca₄O₂F₂, and leaves it partly filled, with Ca₂OF)", "on_the_relaxed_bare_face": "each element's outermost atom lies at a depth of 0.0 Å for O, 0.6 Å for F, 0.7 Å for Ca and 1.3 Å for P", "hse06_gap_eV": 7.54, "r2scan_rvv10_gap_without_spin_orbit_coupling_eV": 6.38, "spin_orbit_coupling_included": false, "bare_ionisation_energy_eV": 7.09, "bare_electron_affinity_eV": -0.45}, "film": {"formula": "Ge2As2Te5", "space_group": "P-3m1", "lattice_lengths_A": [4.111, 4.111, 16.885], "face": "(0001)", "cells_in_the_ending": 1, "outer_planes_before_relaxing": "Te, As at 1.5 Å", "on_the_relaxed_bare_face": "each element's outermost atom lies at a depth of 0.0 Å for Te, 1.6 Å for As and 5.2 Å for Ge", "note": "The lattice lengths are the unstrained crystal's, and the bare levels the strained film's.", "hse06_gap_eV": 0.45, "r2scan_rvv10_gap_without_spin_orbit_coupling_eV": 0.33, "spin_orbit_coupling_included": true, "bare_ionisation_energy_eV": 4.6, "bare_electron_affinity_eV": 4.14}, "fit": "8 cells of Ge₂As₂Te₅(0001) on 1 of Ca₅P₃O₁₂F(11-20), with [1-100] along [0001], in 110.7 Å² and 312 atoms; the film is strained by −1.8% and −3.7% in the plane and +3.0% along its normal", "values": {"valence_offset_eV": 2.79, "conduction_offset_eV": -4.31, "work_of_separation_J_per_m2": 0.31, "shortest_distance_across_A": 2.68, "interface_dipole_eV": 0.29, "alignment": "straddling (type I), with the lower conduction edge in Ge₂As₂Te₅ and the higher valence edge in Ge₂As₂Te₅"}, "standard_errors": {}, "definitions": {"valence_offset_eV": "The film's valence edge less the substrate's.", "conduction_offset_eV": "The film's conduction edge less the substrate's.", "work_of_separation_J_per_m2": "The energy to part the interface into two relaxed slabs, with the film still strained.", "shortest_distance_across_A": "The shortest distance between an atom of the substrate and one of the film.", "interface_dipole_eV": "How far joining raises the film's levels against the substrate's, from where a common vacuum level puts them."}, "search": ["the learned potential PET-MAD, with D3's dispersion, relaxed 32 placings, and has a work of separation of 0.37 J/m² for this one", "Ca₅P₃O₁₂F ends, before relaxing and in one cell of its face, in Ca₂OF, O₄ at 1.1 Å, Ca₂PO at 1.4 Å, PO₂ at 1.9 Å (the cut goes through a plane of Ca₄O₂F₂, and leaves it partly filled, with Ca₂OF)", "Ge₂As₂Te₅ ends, before relaxing and in one cell of its face, in Te, As at 1.5 Å"], "other_endings": [], "bonding": "shortest distance across 2.68 Å (Te–O, the film's atom first); contacts within 1.17 times their covalent radii and 0.7 Å of both atoms' shortest: Te–Ca 4.5 per nm² at 3.24–3.66 Å", "structure": {"cell_A": [[6.859, 0.0, 0.0], [0.0, 16.142, 0.0], [0.0, 0.0, 67.2]], "symbols": "O Ca Ca F O O O O P Ca Ca O P O O O O O O P Ca Ca P O O O O O O P O Ca Ca P O O O O O Ca Ca Ca Ca F F O O O O O P Ca Ca O P O O O O O O P Ca Ca P O O O O O O P O Ca Ca P O O O O O Ca Ca Ca Ca F F O O O O O P Ca Ca O P O O O O O O P Ca Ca P O O O O O O P O Ca Ca P O O O O O Ca Ca Ca Ca F F O O O O O P Ca Ca O P O O O O O O P Ca Ca P O O O O O O P O Ca Ca P O O O O Ca Ca F O Te As Te Ge Te Ge Te As Te Te As Te Ge Te Ge Te As Te Te As Te Ge Te Ge Te As Te Te As Te Ge Te Ge Te As Te Te As Te Ge Te Ge Te As Te Te As Te Ge Te Ge Te As Te Te As Te Ge Te Ge Te As Te Te As Te Ge Te Ge Te As Te Te As Te Ge Te Ge Te As Te Te As Te Ge Te Ge Te As Te Te As Te Ge Te Ge Te As Te Te As Te Ge Te Ge Te As Te Te As Te Ge Te Ge Te As Te Te As Te Ge Te Ge Te As Te Te As Te Ge Te Ge Te As Te Te As Te Ge Te Ge Te As Te", "substrate_atoms": 168, "positions_from_the_learned_potential_A": [[1.61, 7.06, 7.19], [0.19, 10.88, 7.87], [0.27, 5.38, 7.94], [5.16, 16.05, 7.74], [1.57, 12.49, 8.12], [2.69, 2.26, 8.32], [0.26, 3.02, 8.35], [1.63, 9.36, 8.3], [1.68, 7.84, 8.5], [4.99, 1.93, 8.67], [5.11, 14.26, 8.94], [5.15, 11.89, 8.75], [1.65, 3.09, 9.06], [1.98, 4.6, 9.17], [5.21, 5.47, 9.11], [0.42, 7.36, 9.34], [2.88, 7.52, 9.41], [2.9, 14.22, 9.41], [0.43, 14.19, 9.59], [1.68, 13.29, 9.4], [1.7, 0.15, 9.87], [5.04, 7.87, 10.01], [5.14, 11.07, 10.07], [3.99, 10.07, 10.21], [6.42, 10.18, 10.0], [6.32, 0.7, 10.32], [3.85, 0.72, 10.45], [1.57, 2.51, 10.5], [4.94, 3.36, 10.55], [5.16, 4.89, 10.53], [1.76, 12.38, 10.67], [1.78, 9.99, 10.89], [1.79, 6.07, 11.0], [5.13, 0.26, 11.17], [5.12, 14.88, 11.35], [4.04, 5.6, 11.33], [6.47, 5.17, 11.31], [5.17, 12.02, 11.28], [1.72, 15.15, 11.89], [6.83, 2.76, 12.14], [0.02, 13.44, 12.12], [3.42, 13.42, 12.17], [3.38, 2.64, 12.16], [1.76, 8.08, 12.16], [5.29, 8.09, 12.2], [5.18, 1.01, 12.5], [1.74, 4.17, 12.93], [2.96, 10.85, 12.94], [0.49, 10.83, 12.92], [1.71, 1.28, 13.04], [1.71, 15.9, 13.24], [5.14, 10.08, 13.24], [5.14, 6.12, 13.35], [5.14, 3.77, 13.5], [1.71, 11.29, 13.73], [1.71, 12.83, 13.77], [5.14, 13.51, 13.82], [0.48, 15.45, 14.03], [2.95, 15.45, 14.03], [2.95, 6.01, 14.15], [0.48, 6.01, 14.15], [1.71, 5.1, 14.15], [1.71, 8.13, 14.44], [5.14, 16.08, 14.53], [5.14, 2.97, 14.82], [3.91, 2.06, 14.82], [6.38, 2.06, 14.82], [6.38, 8.76, 14.94], [3.91, 8.76, 14.94], [1.71, 10.7, 15.15], [5.14, 11.38, 15.21], [5.14, 12.93, 15.24], [1.71, 4.3, 15.47], [1.71, 1.95, 15.62], [1.71, 14.14, 15.73], [5.14, 8.31, 15.73], [5.14, 6.79, 15.93], [3.91, 13.39, 16.02], [6.38, 13.39, 16.02], [5.14, 3.91, 16.03], [1.71, 7.09, 16.55], [0.0, 10.76, 16.82], [6.85, 5.38, 16.82], [3.43, 5.38, 16.82], [3.42, 10.76, 16.82], [1.71, 16.14, 16.82], [5.14, 16.14, 16.82], [5.14, 9.06, 17.08], [1.71, 12.23, 17.6], [2.95, 2.76, 17.61], [0.48, 2.76, 17.61], [1.71, 9.35, 17.7], [1.71, 7.83, 17.9], [5.14, 2.01, 17.9], [5.14, 14.2, 18.01], [5.14, 11.84, 18.16], [1.71, 3.22, 18.39], [1.71, 4.76, 18.43], [5.14, 5.44, 18.48], [0.48, 7.38, 18.69], [2.95, 7.38, 18.69], [2.95, 14.08, 18.81], [0.48, 14.08, 18.81], [1.71, 13.17, 18.81], [1.71, 0.06, 19.1], [5.14, 8.01, 19.19], [5.14, 11.04, 19.48], [3.91, 10.13, 19.48], [6.38, 10.13, 19.48], [6.38, 0.69, 19.6], [3.91, 0.69, 19.6], [1.71, 2.63, 19.81], [5.14, 3.31, 19.87], [5.14, 4.85, 19.9], [1.71, 12.37, 20.13], [1.71, 10.02, 20.28], [1.71, 6.06, 20.39], [5.14, 0.24, 20.39], [5.13, 14.86, 20.57], [3.92, 5.31, 20.7], [6.39, 5.3, 20.69], [5.17, 11.98, 20.7], [1.77, 15.15, 21.15], [0.0, 2.72, 21.46], [6.81, 13.52, 21.46], [3.4, 13.39, 21.49], [3.45, 2.7, 21.49], [1.83, 8.05, 21.44], [5.14, 8.05, 21.47], [5.15, 0.98, 21.74], [1.76, 4.16, 22.31], [3.01, 10.95, 22.31], [0.57, 10.58, 22.27], [1.69, 1.28, 22.31], [1.7, 15.89, 22.49], [5.18, 10.09, 22.6], [5.22, 6.13, 22.74], [5.19, 3.71, 22.88], [1.7, 11.26, 23.08], [1.51, 12.79, 23.06], [5.0, 13.65, 23.13], [0.42, 15.42, 23.19], [2.88, 15.46, 23.36], [3.0, 5.98, 23.64], [0.56, 6.06, 23.44], [1.73, 5.08, 23.55], [1.61, 8.25, 23.64], [5.14, 16.01, 23.79], [5.14, 2.88, 24.2], [3.89, 1.96, 24.11], [6.36, 1.94, 24.21], [6.27, 8.59, 24.13], [3.82, 8.83, 24.33], [1.74, 10.69, 24.49], [5.37, 11.55, 24.46], [5.07, 13.05, 24.57], [1.74, 4.23, 24.84], [1.7, 1.89, 24.74], [1.55, 14.18, 24.96], [5.1, 8.35, 25.1], [5.02, 6.85, 25.4], [3.68, 13.15, 25.28], [6.11, 13.88, 25.33], [5.07, 3.78, 25.41], [3.58, 5.28, 25.84], [3.62, 10.81, 25.74], [1.61, 0.04, 25.92], [5.16, 9.2, 26.37], [4.21, 5.78, 60.01], [3.08, 3.76, 58.4], [5.38, 3.77, 56.53], [4.25, 5.78, 54.78], [3.11, 3.77, 52.97], [5.4, 3.77, 51.15], [4.26, 5.79, 49.4], [3.12, 3.77, 47.49], [5.42, 3.76, 45.9], [4.23, 5.78, 42.64], [3.1, 3.76, 41.05], [5.39, 3.77, 39.14], [4.25, 5.78, 37.4], [3.11, 3.77, 35.58], [5.4, 3.77, 33.76], [4.28, 5.8, 32.05], [3.11, 3.73, 30.14], [5.44, 3.83, 28.58], [4.21, 9.82, 60.01], [3.08, 7.8, 58.4], [5.38, 7.8, 56.53], [4.25, 9.82, 54.78], [3.11, 7.8, 52.97], [5.4, 7.8, 51.15], [4.26, 9.82, 49.4], [3.12, 7.8, 47.49], [5.42, 7.8, 45.9], [4.23, 9.82, 42.64], [3.1, 7.8, 41.05], [5.39, 7.8, 39.14], [4.25, 9.82, 37.4], [3.11, 7.8, 35.58], [5.4, 7.8, 33.76], [4.3, 9.84, 31.99], [3.15, 7.8, 30.12], [5.49, 7.71, 28.55], [0.78, 7.8, 60.01], [6.51, 5.78, 58.4], [1.95, 5.79, 56.53], [0.82, 7.8, 54.78], [6.54, 5.78, 52.97], [1.97, 5.78, 51.15], [0.83, 7.8, 49.4], [6.55, 5.79, 47.49], [2.0, 5.78, 45.9], [0.8, 7.8, 42.64], [6.53, 5.78, 41.05], [1.96, 5.78, 39.14], [0.82, 7.8, 37.4], [6.54, 5.78, 35.58], [1.97, 5.78, 33.76], [0.88, 7.82, 32.04], [6.42, 5.82, 30.23], [1.98, 5.8, 28.59], [4.21, 13.86, 60.01], [3.08, 11.83, 58.4], [5.38, 11.84, 56.53], [4.25, 13.85, 54.78], [3.11, 11.84, 52.97], [5.4, 11.84, 51.15], [4.26, 13.86, 49.4], [3.12, 11.84, 47.49], [5.42, 11.84, 45.9], [4.23, 13.85, 42.64], [3.1, 11.83, 41.05], [5.39, 11.84, 39.14], [4.25, 13.85, 37.4], [3.11, 11.84, 35.58], [5.4, 11.84, 33.76], [4.28, 13.88, 31.97], [3.15, 11.85, 30.13], [5.47, 11.85, 28.51], [0.78, 11.84, 60.01], [6.51, 9.82, 58.4], [1.95, 9.82, 56.53], [0.82, 11.83, 54.78], [6.54, 9.82, 52.97], [1.97, 9.82, 51.15], [0.83, 11.84, 49.4], [6.55, 9.82, 47.49], [2.0, 9.82, 45.9], [0.8, 11.84, 42.64], [6.53, 9.81, 41.05], [1.96, 9.82, 39.14], [0.82, 11.83, 37.4], [6.54, 9.82, 35.58], [1.97, 9.82, 33.76], [0.85, 11.85, 31.99], [6.5, 9.82, 30.11], [2.03, 9.81, 28.53], [4.21, 1.75, 60.01], [3.08, 15.87, 58.4], [5.38, 15.87, 56.53], [4.25, 1.74, 54.78], [3.11, 15.87, 52.97], [5.4, 15.87, 51.15], [4.26, 1.75, 49.4], [3.12, 15.87, 47.49], [5.42, 15.87, 45.9], [4.23, 1.75, 42.64], [3.1, 15.87, 41.05], [5.39, 15.87, 39.14], [4.25, 1.74, 37.4], [3.11, 15.87, 35.58], [5.4, 15.87, 33.76], [4.29, 1.74, 31.99], [3.21, 15.88, 30.09], [5.47, 15.91, 28.46], [0.78, 15.87, 60.01], [6.51, 13.85, 58.4], [1.95, 13.86, 56.53], [0.82, 15.87, 54.78], [6.54, 13.86, 52.97], [1.97, 13.85, 51.15], [0.83, 15.87, 49.4], [6.55, 13.86, 47.49], [2.0, 13.85, 45.9], [0.8, 15.87, 42.64], [6.53, 13.85, 41.05], [1.96, 13.86, 39.14], [0.82, 15.87, 37.4], [6.54, 13.86, 35.58], [1.97, 13.85, 33.76], [0.85, 15.88, 31.98], [6.59, 13.88, 30.11], [2.03, 13.85, 28.51], [0.78, 3.77, 60.01], [6.51, 1.74, 58.4], [1.95, 1.75, 56.53], [0.82, 3.76, 54.78], [6.54, 1.75, 52.97], [1.97, 1.75, 51.15], [0.83, 3.77, 49.4], [6.55, 1.75, 47.49], [2.0, 1.75, 45.9], [0.8, 3.77, 42.64], [6.53, 1.74, 41.05], [1.96, 1.75, 39.14], [0.82, 3.76, 37.4], [6.54, 1.75, 35.58], [1.97, 1.75, 33.76], [0.87, 3.72, 32.09], [6.57, 1.73, 30.14], [2.05, 1.82, 28.5]], "relaxed_positions_A": [[1.61, 7.06, 7.19], [0.19, 10.88, 7.87], [0.27, 5.38, 7.94], [5.16, 16.05, 7.74], [1.57, 12.49, 8.12], [2.69, 2.26, 8.32], [0.26, 3.02, 8.35], [1.63, 9.36, 8.3], [1.68, 7.84, 8.5], [4.99, 1.93, 8.67], [5.11, 14.26, 8.94], [5.15, 11.89, 8.75], [1.65, 3.09, 9.06], [1.98, 4.6, 9.17], [5.21, 5.47, 9.11], [0.42, 7.36, 9.34], [2.88, 7.52, 9.41], [2.9, 14.22, 9.41], [0.43, 14.19, 9.59], [1.68, 13.29, 9.4], [1.7, 0.15, 9.87], [5.04, 7.87, 10.01], [5.14, 11.07, 10.07], [3.99, 10.07, 10.21], [6.42, 10.18, 10.0], [6.32, 0.7, 10.32], [3.85, 0.72, 10.45], [1.57, 2.51, 10.5], [4.94, 3.36, 10.55], [5.16, 4.89, 10.53], [1.76, 12.38, 10.67], [1.78, 9.99, 10.89], [1.79, 6.07, 11.0], [5.13, 0.26, 11.17], [5.12, 14.88, 11.35], [4.04, 5.6, 11.33], [6.47, 5.17, 11.31], [5.17, 12.02, 11.28], [1.72, 15.15, 11.89], [6.83, 2.76, 12.14], [0.02, 13.44, 12.12], [3.42, 13.42, 12.17], [3.38, 2.64, 12.16], [1.76, 8.08, 12.16], [5.29, 8.09, 12.2], [5.18, 1.01, 12.5], [1.74, 4.17, 12.93], [2.96, 10.85, 12.94], [0.49, 10.83, 12.92], [1.71, 1.28, 13.04], [1.71, 15.9, 13.24], [5.14, 10.08, 13.24], [5.14, 6.12, 13.35], [5.14, 3.77, 13.5], [1.71, 11.29, 13.73], [1.71, 12.83, 13.77], [5.14, 13.51, 13.82], [0.48, 15.45, 14.03], [2.95, 15.45, 14.03], [2.95, 6.01, 14.15], [0.48, 6.01, 14.15], [1.71, 5.1, 14.15], [1.71, 8.13, 14.44], [5.14, 16.08, 14.53], [5.14, 2.97, 14.82], [3.91, 2.06, 14.82], [6.38, 2.06, 14.82], [6.38, 8.76, 14.94], [3.91, 8.76, 14.94], [1.71, 10.7, 15.15], [5.14, 11.38, 15.21], [5.14, 12.93, 15.24], [1.71, 4.3, 15.47], [1.71, 1.95, 15.62], [1.71, 14.14, 15.73], [5.14, 8.31, 15.73], [5.14, 6.79, 15.93], [3.91, 13.39, 16.02], [6.38, 13.39, 16.02], [5.14, 3.91, 16.03], [1.71, 7.09, 16.55], [0.0, 10.76, 16.82], [6.85, 5.38, 16.82], [3.43, 5.38, 16.82], [3.42, 10.76, 16.82], [1.71, 16.14, 16.82], [5.14, 16.14, 16.82], [5.14, 9.06, 17.08], [1.71, 12.23, 17.6], [2.95, 2.76, 17.61], [0.48, 2.76, 17.61], [1.71, 9.35, 17.7], [1.71, 7.83, 17.9], [5.14, 2.01, 17.9], [5.14, 14.2, 18.01], [5.14, 11.84, 18.16], [1.71, 3.22, 18.39], [1.71, 4.76, 18.43], [5.14, 5.44, 18.48], [0.48, 7.38, 18.69], [2.95, 7.38, 18.69], [2.95, 14.08, 18.81], [0.48, 14.08, 18.81], [1.71, 13.17, 18.81], [1.71, 0.06, 19.1], [5.14, 8.01, 19.19], [5.14, 11.04, 19.48], [3.91, 10.13, 19.48], [6.38, 10.13, 19.48], [6.38, 0.69, 19.6], [3.91, 0.69, 19.6], [1.71, 2.63, 19.81], [5.14, 3.31, 19.87], [5.14, 4.85, 19.9], [1.71, 12.37, 20.13], [1.71, 10.02, 20.28], [1.71, 6.06, 20.39], [5.14, 0.24, 20.39], [5.13, 14.86, 20.58], [3.91, 5.31, 20.71], [6.39, 5.29, 20.69], [5.17, 11.98, 20.7], [1.78, 15.14, 21.15], [-0.0, 2.72, 21.45], [6.81, 13.51, 21.46], [3.4, 13.38, 21.48], [3.45, 2.7, 21.48], [1.83, 8.05, 21.44], [5.15, 8.06, 21.48], [5.15, 0.99, 21.74], [1.75, 4.15, 22.32], [3.01, 10.97, 22.31], [0.57, 10.58, 22.27], [1.69, 1.28, 22.3], [1.7, 15.89, 22.49], [5.19, 10.09, 22.6], [5.22, 6.13, 22.73], [5.19, 3.71, 22.89], [1.7, 11.26, 23.08], [1.5, 12.79, 23.07], [5.0, 13.65, 23.13], [0.42, 15.42, 23.19], [2.88, 15.46, 23.37], [2.99, 5.98, 23.64], [0.55, 6.06, 23.45], [1.72, 5.08, 23.56], [1.61, 8.25, 23.64], [5.14, 16.01, 23.78], [5.13, 2.87, 24.21], [3.89, 1.95, 24.11], [6.36, 1.93, 24.22], [6.28, 8.61, 24.14], [3.83, 8.84, 24.32], [1.74, 10.69, 24.49], [5.38, 11.55, 24.46], [5.07, 13.06, 24.57], [1.74, 4.23, 24.85], [1.7, 1.88, 24.72], [1.54, 14.19, 24.95], [5.11, 8.35, 25.1], [5.02, 6.86, 25.39], [3.68, 13.15, 25.28], [6.1, 13.88, 25.34], [5.07, 3.77, 25.43], [3.59, 5.28, 25.82], [3.62, 10.8, 25.71], [1.6, 0.05, 25.93], [5.14, 9.2, 26.38], [4.21, 5.78, 60.03], [3.08, 3.76, 58.41], [5.38, 3.76, 56.54], [4.25, 5.78, 54.8], [3.11, 3.76, 52.98], [5.4, 3.76, 51.16], [4.26, 5.78, 49.42], [3.12, 3.76, 47.51], [5.42, 3.76, 45.92], [4.23, 5.78, 42.66], [3.1, 3.76, 41.07], [5.39, 3.76, 39.16], [4.25, 5.78, 37.41], [3.11, 3.76, 35.6], [5.4, 3.76, 33.78], [4.27, 5.79, 32.05], [3.13, 3.72, 30.11], [5.45, 3.82, 28.61], [4.21, 9.82, 60.03], [3.08, 7.79, 58.41], [5.38, 7.8, 56.54], [4.25, 9.81, 54.8], [3.11, 7.8, 52.98], [5.4, 7.8, 51.16], [4.26, 9.82, 49.42], [3.12, 7.8, 47.51], [5.42, 7.8, 45.92], [4.23, 9.82, 42.66], [3.1, 7.79, 41.07], [5.39, 7.8, 39.16], [4.25, 9.81, 37.41], [3.11, 7.8, 35.6], [5.4, 7.8, 33.78], [4.28, 9.83, 32.01], [3.15, 7.79, 30.09], [5.48, 7.71, 28.57], [0.78, 7.8, 60.03], [6.51, 5.78, 58.41], [1.95, 5.78, 56.54], [0.82, 7.79, 54.8], [6.54, 5.78, 52.98], [1.97, 5.78, 51.16], [0.83, 7.8, 49.42], [6.55, 5.78, 47.51], [1.99, 5.78, 45.92], [0.8, 7.8, 42.66], [6.52, 5.78, 41.07], [1.96, 5.78, 39.16], [0.82, 7.79, 37.41], [6.54, 5.78, 35.6], [1.97, 5.78, 33.78], [0.86, 7.81, 32.07], [6.41, 5.81, 30.25], [1.98, 5.8, 28.59], [4.21, 13.85, 60.03], [3.08, 11.83, 58.41], [5.38, 11.84, 56.54], [4.25, 13.85, 54.8], [3.11, 11.83, 52.98], [5.4, 11.83, 51.16], [4.26, 13.85, 49.42], [3.12, 11.84, 47.51], [5.42, 11.83, 45.92], [4.23, 13.85, 42.66], [3.1, 11.83, 41.07], [5.39, 11.83, 39.16], [4.25, 13.85, 37.41], [3.11, 11.83, 35.6], [5.4, 11.83, 33.78], [4.28, 13.86, 31.98], [3.16, 11.84, 30.11], [5.49, 11.83, 28.53], [0.78, 11.83, 60.03], [6.51, 9.81, 58.41], [1.95, 9.82, 56.54], [0.82, 11.83, 54.8], [6.54, 9.82, 52.98], [1.97, 9.82, 51.16], [0.83, 11.84, 49.42], [6.55, 9.82, 47.51], [1.99, 9.81, 45.92], [0.8, 11.83, 42.66], [6.52, 9.81, 41.07], [1.96, 9.82, 39.16], [0.82, 11.83, 37.41], [6.54, 9.82, 35.6], [1.97, 9.82, 33.78], [0.85, 11.85, 32.01], [6.5, 9.81, 30.12], [2.02, 9.8, 28.53], [4.21, 1.74, 60.03], [3.08, 15.87, 58.41], [5.38, 15.87, 56.54], [4.25, 1.74, 54.8], [3.11, 15.87, 52.98], [5.4, 15.87, 51.16], [4.26, 1.75, 49.42], [3.12, 15.87, 47.51], [5.42, 15.87, 45.92], [4.23, 1.74, 42.66], [3.1, 15.86, 41.07], [5.39, 15.87, 39.16], [4.25, 1.74, 37.41], [3.11, 15.87, 35.6], [5.4, 15.87, 33.78], [4.29, 1.74, 31.98], [3.23, 15.87, 30.09], [5.5, 15.9, 28.49], [0.78, 15.87, 60.03], [6.51, 13.85, 58.41], [1.95, 13.85, 56.54], [0.82, 15.87, 54.8], [6.54, 13.85, 52.98], [1.97, 13.85, 51.16], [0.83, 15.87, 49.42], [6.55, 13.85, 47.51], [1.99, 13.85, 45.92], [0.8, 15.87, 42.66], [6.52, 13.85, 41.07], [1.96, 13.85, 39.16], [0.82, 15.87, 37.41], [6.54, 13.85, 35.6], [1.97, 13.85, 33.78], [0.86, 15.87, 32.0], [6.62, 13.87, 30.1], [2.05, 13.84, 28.52], [0.78, 3.76, 60.03], [6.51, 1.74, 58.41], [1.95, 1.75, 56.54], [0.82, 3.76, 54.8], [6.54, 1.75, 52.98], [1.97, 1.74, 51.16], [0.83, 3.76, 49.42], [6.55, 1.75, 47.51], [1.99, 1.74, 45.92], [0.8, 3.76, 42.66], [6.52, 1.74, 41.07], [1.96, 1.75, 39.16], [0.82, 3.76, 37.41], [6.54, 1.75, 35.6], [1.97, 1.74, 33.78], [0.86, 3.73, 32.11], [6.58, 1.72, 30.13], [2.06, 1.8, 28.51]], "largest_force_eV_per_A": 0.076}, "notes_on_the_results": {"warnings": ["Ca₅P₃O₁₂F's bare levels, and so the dipole, are those of its partly filled plane, and may be far from a real surface's. So may the line-up, where the crystals hardly bond."]}, "run_times": ["structure search with the learned potential PET-MAD and D3 (312 atoms): 876 s on 16 vCPUs (AMD EPYC).", "r²SCAN+rVV10 potentials and edges of a bulk crystal in our DFT code, 2 runs (9 to 42 atoms): 10 to 20 s each on 16 vCPUs (AMD EPYC, Intel Xeon).", "HSE06 band edges of a bulk crystal in our DFT code (42 atoms): 17 s on 60 vCPUs (AMD EPYC).", "HSE06 band edges of a bulk crystal in our DFT code (9 atoms): 16 s on 16 vCPUs (Intel Xeon).", "r²SCAN+rVV10 relaxation of a slab in our DFT code, 3 runs (144 to 312 atoms): 195 to 2,491 s each on 16 vCPUs (AMD EPYC, Intel Xeon).", "r²SCAN+rVV10 single point of a slab in our DFT code (312 atoms): 995 s on 60 vCPUs (AMD EPYC).", "r²SCAN+rVV10 single point of a slab in our DFT code, 2 runs (144 to 168 atoms): 146 to 218 s each on 16 vCPUs (AMD EPYC)."]}